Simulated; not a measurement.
{"material": "I4/mmm MoSi₂(001) on P6₃/mmc Mg₃BN₃(10-10)", "family": "metals on semiconductors and insulators", "design": {"substrate": "Mg3BN3", "film": "MoSi2", "fit": 1}, "method": "One abrupt interface between two stoichiometric slabs in vacuum, at 0 K, with the film strained to the substrate. Indices are on the axes of each space group's standard setting. Each crystal was relaxed beforehand in r²SCAN+rVV10 in VASP. The learned potential PET-MAD ranked its faces and endings, and with D3 chose the arrangement, and but for magnetic metals and some other magnets set the film's thinning and inner displacements and each slab's far face, which DFT holds as they are. r²SCAN+rVV10 in our DFT code (PAW, 480 eV, dipole correction) relaxed up to 6 Å on each side of the interface, and the same atoms of each slab alone, for up to three pairs of endings. The values are those of the pair with the highest work of separation less the cost of its two cuts, which is the potential's less what the bare slabs gain in DFT. Band edges are those of the unstrained bulk crystals in HSE06, plus any spin–orbit shift from r²SCAN in VASP, lined up by the atoms' potentials in each slab's middle, and followed to the interface along any field there.", "check_against_measurements": {"summary": "The barriers were compared with published measurements on 249 pairs, whatever face was measured and with a pair's two barriers related by its measured gap, and were 0.45 eV off for electrons and 0.53 for holes (root mean square), with the largest misses on wide gaps. Their differences between two substrates under one metal beat predicting none, though for electrons only narrowly without the gaps of over 5 eV, but those between two metals on one substrate didn't: they were 0.44 eV off against 0.38, though 70% of those measured at 0.2 eV or more had the right sign. The works were compared with those of 62 pairs, mostly from liquid drops on ceramics or glass and then raised by 28% (the median by which the solid metals' calculated surface energies exceed their liquids' measured surface tensions), and were 0.76 J/m² too high on average, most of all on nitrides, SiC and diamond, and their differences were worse than predicting none (1.04 against 0.54 J/m²). The dipole is unchecked. Where two metals' barriers were calculated to differ by 0.65 eV or more, the measured difference was typically a third of that, so a ranking of metals is the calculation's, and may not hold in real contacts. The 25 electron barriers that were calculated at 0.6 eV or less, with 1.5 eV or more for holes, were 0.5 eV too low on average. About a fifth of the library was added after this comparison: most of its magnets, ordered alloys and semimetals, every crystal of over 24 atoms, and those with Pr, Nd or a noble gas. Eleven electron barriers with those metals, seven of them Cr's, were then 0.77 eV off, or 0.43 without Cr on BN, which was 2.2 eV too low. Three more were stopped unfinished.", "properties": {"electron barrier": {"bar": "missed, with an error in a change of substrate of 0.63 eV, against a bar of 0.40 and 1.31 for predicting no change", "least_change_taken_as_resolved": "0.65 eV"}, "hole barrier": {"bar": "missed, with an error in a change of substrate of 0.80 eV, against a bar of 0.40 and 1.71 for predicting no change", "least_change_taken_as_resolved": "0.8 eV"}}, "failed": {"a barrier's change between two metals on one substrate": "an error of 0.44 eV, against a bar of 0.40 and 0.38 for predicting no change", "work of separation": "an error in a change of 1.04 J/m², against a bar of 0.45 and 0.54 for predicting no change"}}, "known_limit": "Against measurements of liquid metals on crystals with a gap, this method's works of separation did worse than predicting no change. They are those of ideal, clean faces, and can be many times the measured ones, above all on diamond, SiC and nitrides.", "warnings": ["Nothing tests how far the two crystals would react in time, or whether this interface could be grown. Other faces, endings or oxygen contents can give very different values."], "substrate": {"formula": "Mg3BN3", "space_group": "P6_3/mmc", "lattice_lengths_A": [3.521, 3.521, 15.99], "face": "(10-10)", "cells_in_the_ending": 1, "outer_planes_before_relaxing": "Mg₂N, Mg₂B₂N₄ at 1.0 Å, Mg₂N at 2.0 Å", "on_the_relaxed_bare_face": "each element's outermost atom lies at a depth of 0.0 Å for N, 0.0 Å for Mg and 0.9 Å for B", "hse06_gap_eV": 2.58, "r2scan_rvv10_gap_without_spin_orbit_coupling_eV": 1.81, "spin_orbit_coupling_included": false, "bare_ionisation_energy_eV": 4.66, "bare_electron_affinity_eV": 2.08}, "film": {"formula": "MoSi2", "space_group": "I4/mmm", "lattice_lengths_A": [3.198, 3.198, 7.817], "face": "(001)", "cells_in_the_ending": 1, "outer_planes_before_relaxing": "Si, Mo at 1.3 Å, Si at 2.6 Å", "on_the_relaxed_bare_face": "each element's outermost atom lies at a depth of 0.0 Å for Si and 1.2 Å for Mo", "note": "The lattice lengths are the unstrained crystal's, and the bare levels the strained film's.", "bare_work_function_eV": 4.58}, "fit": "11 cells of MoSi₂(001) on 2 of Mg₃BN₃(10-10), with [210] along [1-210], in 112.6 Å² and 267 atoms; the film is strained by +2.8% and −2.6% in the plane and +0.4% along its normal", "values": {"electron_barrier_eV": 0.85, "hole_barrier_eV": 1.72, "work_of_separation_J_per_m2": 1.39, "shortest_distance_across_A": 1.75, "interface_dipole_eV": 1.64}, "standard_errors": {}, "definitions": {"electron_barrier_eV": "The substrate's conduction edge less the Fermi level.", "hole_barrier_eV": "The Fermi level less the substrate's valence edge.", "work_of_separation_J_per_m2": "The energy to part the interface into two relaxed slabs, with the film still strained.", "shortest_distance_across_A": "The shortest distance between an atom of the substrate and one of the film.", "interface_dipole_eV": "How far joining raises the film's levels against the substrate's, from where a common vacuum level puts them."}, "search": ["the learned potential PET-MAD, with D3's dispersion, relaxed 32 placings, and has a work of separation of 1.44 J/m² for this one", "Mg₃BN₃ ends, before relaxing and in one cell of its face, in Mg₂N, Mg₂B₂N₄ at 1.0 Å, Mg₂N at 2.0 Å", "MoSi₂ ends, before relaxing and in one cell of its face, in Si, Mo at 1.3 Å, Si at 2.6 Å"], "other_endings": [], "bonding": "shortest distance across 1.75 Å (Si–N, the film's atom first); contacts within 1.17 times their covalent radii and 0.7 Å of both atoms' shortest: Si–N 2.7 per nm² at 1.75–1.91 Å, Si–Mg 2.7 per nm² at 2.47–2.88 Å, Mo–Mg 0.9 per nm² at 3.10 Å", "structure": {"cell_A": [[-7.042, 0.0, 0.0], [-3.521, -15.99, 0.0], [0.0, 0.0, 43.2]], "symbols": "Mg Mg N Mg Mg B B N N N N Mg Mg N Mg Mg N Mg Mg B B N N N N Mg Mg N Mg Mg N Mg Mg B B N N N N Mg Mg N Mg Mg N Mg Mg B B N N N N Mg Mg N Mg Mg N Mg Mg B B N N N N Mg Mg N Mg Mg N Mg Mg B B N N N N Mg Mg N Mg Mg N Mg Mg B B N N N N Mg Mg N Mg Mg N Mg Mg B B N N N N Mg Mg N Mg Mg N Mg Mg B B N N N N Mg Mg N Mg Mg N Mg Mg B B N N N N Mg Mg N Mg Mg N Mg Mg B B N N N N Mg Mg N Mg Mg N Mg Mg B B N N N N Mg Mg N Si Mo Si Si Mo Si Si Mo Si Si Mo Si Si Mo Si Si Mo Si Si Mo Si Si Mo Si Si Mo Si Si Mo Si Si Mo Si Si Mo Si Si Mo Si Si Mo Si Si Mo Si Si Mo Si Si Mo Si Si Mo Si Si Mo Si Si Mo Si Si Mo Si Si Mo Si Si Mo Si Si Mo Si Si Mo Si Si Mo Si Si Mo Si Si Mo Si Si Mo Si Si Mo Si Si Mo Si Si Mo Si Si Mo Si", "substrate_atoms": 168, "positions_from_the_learned_potential_A": [[-3.52, -13.96, 7.03], [-3.52, -10.02, 7.04], [-3.52, -11.99, 7.03], [-5.28, -4.01, 8.11], [-5.28, -12.0, 7.96], [-1.76, -0.12, 7.9], [-5.28, -7.86, 7.89], [-5.28, -1.43, 8.04], [-5.28, -14.75, 7.82], [-5.28, -9.22, 7.82], [-5.28, -6.55, 8.04], [-3.52, -1.94, 8.96], [-3.52, -6.06, 8.97], [-3.52, -4.0, 8.95], [-5.28, -14.05, 9.93], [-5.28, -9.94, 9.93], [-5.28, -11.99, 9.98], [-3.52, -4.0, 11.01], [-3.52, -11.99, 10.99], [-7.04, -0.01, 10.99], [-3.52, -7.99, 11.0], [-3.52, -1.35, 11.02], [-3.52, -14.66, 10.97], [-3.52, -9.33, 10.97], [-3.52, -6.65, 11.03], [-5.28, -1.96, 12.0], [-5.28, -6.03, 12.0], [-5.28, -4.0, 12.0], [-7.04, -14.03, 13.02], [-7.04, -9.96, 13.02], [-7.04, -11.99, 13.02], [-5.28, -4.0, 14.04], [-5.28, -11.99, 14.04], [-1.76, 0.0, 14.04], [-5.28, -8.0, 14.04], [-5.28, -1.34, 14.04], [-5.28, -14.65, 14.04], [-5.28, -9.33, 14.04], [-5.28, -6.66, 14.04], [-3.52, -1.96, 15.05], [-3.52, -6.03, 15.05], [-3.52, -4.0, 15.05], [-5.28, -14.03, 16.07], [-5.28, -9.96, 16.07], [-5.28, -11.99, 16.07], [-3.52, -4.0, 17.09], [-3.52, -11.99, 17.09], [-0.0, 0.0, 17.09], [-3.52, -8.0, 17.09], [-3.52, -1.34, 17.09], [-3.52, -14.65, 17.09], [-3.52, -9.33, 17.09], [-3.52, -6.66, 17.09], [-5.28, -1.96, 18.1], [-5.28, -6.03, 18.1], [-5.28, -4.0, 18.1], [-7.06, -14.02, 19.14], [-7.06, -9.99, 19.12], [-7.06, -12.01, 19.18], [-5.24, -4.08, 20.1], [-5.3, -12.14, 20.26], [-5.31, -15.87, 20.21], [-5.29, -7.95, 20.07], [-5.25, -1.22, 20.07], [-5.34, -14.54, 20.29], [-5.29, -9.28, 20.05], [-5.28, -6.61, 20.1], [-3.52, -1.94, 21.05], [-3.52, -6.06, 21.08], [-3.5, -3.99, 21.17], [-5.25, -13.9, 22.53], [-5.3, -9.88, 22.04], [-5.3, -11.9, 22.4], [-6.93, -3.79, 23.0], [-7.09, -11.51, 23.36], [-7.02, -15.88, 23.4], [-7.06, -8.08, 23.02], [-7.0, -1.56, 22.97], [-7.14, -14.62, 23.87], [-7.09, -9.39, 22.92], [-7.06, -6.72, 23.03], [-5.19, -1.7, 24.01], [-5.46, -6.06, 24.1], [-5.23, -3.79, 24.12], [-7.05, -13.96, 7.03], [-7.04, -10.02, 7.04], [-7.05, -11.99, 7.03], [-1.76, -4.01, 8.11], [-8.81, -12.0, 7.96], [-5.28, -0.12, 7.9], [-1.76, -7.86, 7.89], [-1.76, -1.43, 8.04], [-8.81, -14.75, 7.82], [-8.8, -9.22, 7.82], [-1.76, -6.55, 8.04], [-7.04, -1.94, 8.96], [-7.04, -6.06, 8.97], [-7.04, -4.0, 8.95], [-8.8, -14.05, 9.93], [-8.8, -9.94, 9.93], [-8.8, -11.99, 9.98], [-7.04, -4.0, 11.01], [-7.04, -11.99, 10.99], [-3.52, -0.01, 10.99], [-7.04, -7.99, 11.0], [-7.04, -1.35, 11.02], [-7.04, -14.66, 10.97], [-7.04, -9.33, 10.97], [-7.04, -6.65, 11.03], [-1.76, -1.96, 12.0], [-1.76, -6.03, 12.0], [-1.76, -4.0, 12.0], [-3.52, -14.03, 13.02], [-3.52, -9.96, 13.02], [-3.52, -11.99, 13.02], [-1.76, -4.0, 14.04], [-8.8, -11.99, 14.04], [-5.28, 0.0, 14.04], [-1.76, -8.0, 14.04], [-1.76, -1.34, 14.04], [-8.8, -14.65, 14.04], [-8.8, -9.33, 14.04], [-1.76, -6.66, 14.04], [-7.04, -1.96, 15.05], [-7.04, -6.03, 15.05], [-7.04, -4.0, 15.05], [-8.8, -14.03, 16.07], [-8.8, -9.96, 16.07], [-8.8, -11.99, 16.07], [-7.04, -4.0, 17.09], [-7.04, -11.99, 17.09], [-3.52, 0.0, 17.09], [-7.04, -8.0, 17.09], [-7.04, -1.34, 17.09], [-7.04, -14.65, 17.09], [-7.04, -9.33, 17.09], [-7.04, -6.66, 17.09], [-1.76, -1.96, 18.1], [-1.76, -6.03, 18.1], [-1.76, -4.0, 18.1], [-3.54, -14.04, 19.16], [-3.54, -10.0, 19.11], [-3.54, -12.02, 19.18], [-1.77, -4.07, 20.11], [-8.82, -12.14, 20.25], [-8.78, -15.87, 20.2], [-1.78, -7.96, 20.07], [-1.76, -1.22, 20.08], [-8.78, -14.53, 20.29], [-8.83, -9.29, 20.04], [-1.77, -6.62, 20.11], [-7.02, -1.95, 20.91], [-7.05, -6.03, 21.09], [-7.02, -4.0, 21.04], [-8.9, -13.92, 22.51], [-8.87, -9.87, 22.04], [-8.87, -11.9, 22.38], [-3.47, -4.25, 23.17], [-3.56, -11.5, 23.46], [-7.06, -0.21, 23.0], [-3.6, -7.95, 23.09], [-3.44, -1.13, 22.95], [-3.56, -14.89, 23.01], [-3.56, -9.27, 22.99], [-3.6, -6.59, 23.12], [-1.74, -2.02, 23.81], [-1.74, -6.3, 24.14], [-1.59, -4.16, 24.11], [-2.47, -1.62, 36.17], [-4.55, -0.89, 34.92], [-2.47, -1.62, 33.67], [-7.43, -2.35, 32.36], [-2.47, -1.62, 31.09], [-4.56, -0.89, 29.79], [-2.46, -1.6, 28.53], [-4.57, -0.89, 27.2], [-2.53, -1.63, 26.11], [-1.19, -4.53, 36.17], [-3.27, -3.8, 34.92], [-1.19, -4.53, 33.67], [-6.15, -5.25, 32.36], [-1.19, -4.53, 31.09], [-3.28, -3.79, 29.82], [-1.19, -4.53, 28.5], [-3.29, -3.78, 27.36], [-1.32, -4.25, 25.84], [-4.39, -13.25, 36.17], [-6.47, -12.52, 34.92], [-4.39, -13.25, 33.67], [-9.36, -13.98, 32.36], [-4.39, -13.25, 31.09], [-6.47, -12.53, 29.78], [-4.39, -13.25, 28.46], [-6.46, -12.52, 27.18], [-4.38, -13.25, 25.92], [-6.63, -0.17, 36.17], [-5.19, -15.43, 34.92], [-6.63, -0.17, 33.67], [-4.55, -0.89, 32.36], [-6.63, -0.17, 31.09], [-5.2, -15.41, 29.79], [-6.63, -0.15, 28.5], [-5.19, -15.42, 27.22], [-6.61, -0.11, 26.01], [-5.35, -3.07, 36.17], [-7.43, -2.35, 34.92], [-5.35, -3.07, 33.67], [-3.27, -3.8, 32.36], [-5.35, -3.07, 31.09], [-7.43, -2.35, 29.8], [-5.38, -3.05, 28.49], [-7.42, -2.34, 27.23], [-5.33, -3.53, 25.84], [-2.79, -8.89, 36.17], [-4.87, -8.16, 34.92], [-2.79, -8.89, 33.67], [-7.75, -9.61, 32.36], [-2.79, -8.89, 31.09], [-4.87, -8.17, 29.8], [-2.78, -8.88, 28.51], [-4.87, -8.16, 27.24], [-2.78, -8.88, 26.03], [-8.55, -11.8, 36.17], [-3.59, -11.07, 34.92], [-8.55, -11.8, 33.67], [-6.47, -12.52, 32.36], [-8.55, -11.79, 31.09], [-3.59, -11.08, 29.79], [-8.54, -11.81, 28.48], [-3.58, -11.07, 27.2], [-8.56, -11.82, 25.94], [-7.27, -14.7, 36.17], [-9.36, -13.98, 34.92], [-7.27, -14.7, 33.67], [-5.19, -15.43, 32.36], [-7.27, -14.7, 31.09], [-9.35, -13.97, 29.78], [-7.28, -14.72, 28.45], [-9.33, -13.96, 27.21], [-7.23, -14.62, 25.77], [-6.95, -7.43, 36.17], [-1.99, -6.71, 34.92], [-6.95, -7.43, 33.67], [-4.87, -8.16, 32.36], [-6.95, -7.43, 31.09], [-1.99, -6.7, 29.81], [-6.96, -7.46, 28.54], [-1.98, -6.69, 27.25], [-6.98, -7.49, 26.08], [-5.67, -10.34, 36.17], [-7.75, -9.61, 34.92], [-5.67, -10.34, 33.67], [-3.59, -11.07, 32.36], [-5.67, -10.34, 31.09], [-7.75, -9.63, 29.8], [-5.66, -10.34, 28.48], [-7.75, -9.63, 27.26], [-5.64, -10.32, 25.96], [-4.07, -5.98, 36.17], [-6.15, -5.25, 34.92], [-4.07, -5.98, 33.67], [-1.99, -6.71, 32.36], [-4.07, -5.98, 31.09], [-6.17, -5.24, 29.81], [-4.09, -5.98, 28.57], [-6.2, -5.31, 27.27], [-3.99, -5.89, 26.17]], "relaxed_positions_A": [[-3.52, -13.96, 7.03], [-3.52, -10.02, 7.04], [-3.52, -11.99, 7.03], [-5.28, -4.01, 8.11], [-5.28, -12.0, 7.96], [-1.76, -0.12, 7.9], [-5.28, -7.86, 7.89], [-5.28, -1.43, 8.04], [-5.28, -14.75, 7.82], [-5.28, -9.22, 7.82], [-5.28, -6.55, 8.04], [-3.52, -1.94, 8.96], [-3.52, -6.06, 8.97], [-3.52, -4.0, 8.95], [-5.28, -14.05, 9.93], [-5.28, -9.94, 9.93], [-5.28, -11.99, 9.98], [-3.52, -4.0, 11.01], [-3.52, -11.99, 10.99], [-7.04, -0.01, 10.99], [-3.52, -7.99, 11.0], [-3.52, -1.35, 11.02], [-3.52, -14.66, 10.97], [-3.52, -9.33, 10.97], [-3.52, -6.65, 11.03], [-5.28, -1.96, 12.0], [-5.28, -6.03, 12.0], [-5.28, -4.0, 12.0], [-7.04, -14.03, 13.02], [-7.04, -9.96, 13.02], [-7.04, -11.99, 13.02], [-5.28, -4.0, 14.04], [-5.28, -11.99, 14.04], [-1.76, 0.0, 14.04], [-5.28, -8.0, 14.04], [-5.28, -1.34, 14.04], [-5.28, -14.65, 14.04], [-5.28, -9.33, 14.04], [-5.28, -6.66, 14.04], [-3.52, -1.96, 15.05], [-3.52, -6.03, 15.05], [-3.52, -4.0, 15.05], [-5.28, -14.03, 16.07], [-5.28, -9.96, 16.07], [-5.28, -11.99, 16.07], [-3.52, -4.0, 17.09], [-3.52, -11.99, 17.09], [0.0, 0.0, 17.09], [-3.52, -8.0, 17.09], [-3.52, -1.34, 17.09], [-3.52, -14.65, 17.09], [-3.52, -9.33, 17.09], [-3.52, -6.66, 17.09], [-5.28, -1.96, 18.1], [-5.28, -6.03, 18.1], [-5.28, -4.0, 18.1], [-7.06, -14.04, 19.14], [-7.06, -9.99, 19.12], [-7.06, -12.01, 19.17], [-5.26, -4.08, 20.12], [-5.31, -12.17, 20.27], [-5.31, -15.88, 20.21], [-5.29, -7.94, 20.07], [-5.27, -1.22, 20.08], [-5.34, -14.54, 20.28], [-5.3, -9.27, 20.04], [-5.28, -6.6, 20.11], [-3.53, -1.92, 21.06], [-3.52, -6.07, 21.08], [-3.51, -3.99, 21.17], [-5.26, -13.91, 22.6], [-5.32, -9.87, 22.04], [-5.32, -11.9, 22.39], [-6.96, -3.81, 23.04], [-7.1, -11.51, 23.37], [-7.03, -15.89, 23.45], [-7.06, -8.07, 23.05], [-7.03, -1.57, 23.0], [-7.11, -14.63, 23.92], [-7.1, -9.39, 22.94], [-7.06, -6.72, 23.06], [-5.22, -1.73, 24.02], [-5.44, -6.08, 24.15], [-5.24, -3.83, 24.14], [-7.05, -13.96, 7.03], [-7.04, -10.02, 7.04], [-7.05, -11.99, 7.03], [-1.76, -4.01, 8.11], [-8.81, -12.0, 7.96], [-5.28, -0.12, 7.9], [-1.76, -7.86, 7.89], [-1.76, -1.43, 8.04], [-8.81, -14.75, 7.82], [-8.8, -9.22, 7.82], [-1.76, -6.55, 8.04], [-7.04, -1.94, 8.96], [-7.04, -6.06, 8.97], [-7.04, -4.0, 8.95], [-8.8, -14.05, 9.93], [-8.8, -9.94, 9.93], [-8.8, -11.99, 9.98], [-7.04, -4.0, 11.01], [-7.04, -11.99, 10.99], [-3.52, -0.01, 10.99], [-7.04, -7.99, 11.0], [-7.04, -1.35, 11.02], [-7.04, -14.66, 10.97], [-7.04, -9.33, 10.97], [-7.04, -6.65, 11.03], [-1.76, -1.96, 12.0], [-1.76, -6.03, 12.0], [-1.76, -4.0, 12.0], [-3.52, -14.03, 13.02], [-3.52, -9.96, 13.02], [-3.52, -11.99, 13.02], [-1.76, -4.0, 14.04], [-8.8, -11.99, 14.04], [-5.28, 0.0, 14.04], [-1.76, -8.0, 14.04], [-1.76, -1.34, 14.04], [-8.8, -14.65, 14.04], [-8.8, -9.33, 14.04], [-1.76, -6.66, 14.04], [-7.04, -1.96, 15.05], [-7.04, -6.03, 15.05], [-7.04, -4.0, 15.05], [-8.8, -14.03, 16.07], [-8.8, -9.96, 16.07], [-8.8, -11.99, 16.07], [-7.04, -4.0, 17.09], [-7.04, -11.99, 17.09], [-3.52, 0.0, 17.09], [-7.04, -8.0, 17.09], [-7.04, -1.34, 17.09], [-7.04, -14.65, 17.09], [-7.04, -9.33, 17.09], [-7.04, -6.66, 17.09], [-1.76, -1.96, 18.1], [-1.76, -6.03, 18.1], [-1.76, -4.0, 18.1], [-3.54, -14.05, 19.18], [-3.55, -10.0, 19.12], [-3.55, -12.03, 19.18], [-1.77, -4.06, 20.12], [-8.82, -12.15, 20.25], [-8.79, -15.87, 20.2], [-1.78, -7.96, 20.07], [-1.77, -1.23, 20.08], [-8.78, -14.54, 20.28], [-8.83, -9.29, 20.03], [-1.77, -6.62, 20.11], [-7.03, -1.94, 20.94], [-7.06, -6.04, 21.11], [-7.03, -4.0, 21.06], [-8.88, -13.92, 22.52], [-8.87, -9.86, 22.04], [-8.87, -11.9, 22.36], [-3.48, -4.27, 23.17], [-3.57, -11.52, 23.43], [-7.07, -0.21, 23.02], [-3.6, -7.94, 23.08], [-3.49, -1.14, 22.98], [-3.55, -14.9, 22.98], [-3.58, -9.26, 22.95], [-3.59, -6.58, 23.12], [-1.78, -2.02, 23.86], [-1.74, -6.29, 24.17], [-1.63, -4.15, 24.16], [-2.44, -1.59, 36.29], [-4.52, -0.86, 35.05], [-2.44, -1.59, 33.79], [-7.4, -2.31, 32.49], [-2.44, -1.59, 31.21], [-4.52, -0.85, 29.91], [-2.43, -1.54, 28.61], [-4.53, -0.81, 27.23], [-2.47, -1.56, 26.19], [-1.16, -4.5, 36.29], [-3.24, -3.77, 35.05], [-1.16, -4.5, 33.79], [-6.12, -5.22, 32.49], [-1.16, -4.49, 31.21], [-3.25, -3.76, 29.95], [-1.16, -4.49, 28.6], [-3.29, -3.73, 27.47], [-1.44, -4.23, 25.9], [-4.36, -13.22, 36.29], [-6.44, -12.49, 35.05], [-4.36, -13.22, 33.79], [-9.32, -13.94, 32.49], [-4.36, -13.22, 31.21], [-6.43, -12.5, 29.9], [-4.35, -13.21, 28.54], [-6.44, -12.5, 27.18], [-4.24, -13.17, 25.95], [-6.6, -0.13, 36.29], [-5.16, -15.4, 35.05], [-6.6, -0.13, 33.79], [-4.52, -0.86, 32.49], [-6.6, -0.13, 31.21], [-5.15, -15.37, 29.9], [-6.59, -0.15, 28.59], [-5.15, -15.36, 27.31], [-6.65, -0.12, 26.12], [-5.32, -3.04, 36.29], [-7.4, -2.31, 35.05], [-5.32, -3.04, 33.79], [-3.24, -3.77, 32.49], [-5.32, -3.04, 31.21], [-7.41, -2.33, 29.9], [-5.37, -3.01, 28.6], [-7.4, -2.34, 27.27], [-5.22, -3.58, 25.88], [-2.76, -8.86, 36.29], [-4.84, -8.13, 35.05], [-2.76, -8.86, 33.79], [-7.72, -9.58, 32.49], [-2.76, -8.86, 31.21], [-4.84, -8.14, 29.92], [-2.76, -8.87, 28.62], [-4.85, -8.14, 27.36], [-2.73, -8.84, 26.15], [-8.52, -11.76, 36.29], [-3.56, -11.04, 35.05], [-8.52, -11.76, 33.79], [-6.44, -12.49, 32.49], [-8.52, -11.76, 31.21], [-3.55, -11.05, 29.9], [-8.5, -11.8, 28.57], [-3.52, -11.02, 27.27], [-8.58, -11.87, 26.01], [-7.24, -14.67, 36.29], [-9.32, -13.94, 35.05], [-7.24, -14.67, 33.79], [-5.16, -15.4, 32.49], [-7.24, -14.67, 31.21], [-9.32, -13.94, 29.9], [-7.24, -14.68, 28.57], [-9.3, -13.96, 27.32], [-7.17, -14.65, 25.83], [-6.92, -7.4, 36.29], [-1.96, -6.68, 35.05], [-6.92, -7.4, 33.79], [-4.84, -8.13, 32.49], [-6.92, -7.4, 31.21], [-1.96, -6.66, 29.92], [-6.95, -7.45, 28.64], [-1.96, -6.67, 27.24], [-6.91, -7.48, 26.19], [-5.64, -10.31, 36.29], [-7.72, -9.58, 35.05], [-5.64, -10.31, 33.79], [-3.56, -11.04, 32.49], [-5.64, -10.31, 31.21], [-7.72, -9.6, 29.92], [-5.61, -10.3, 28.6], [-7.71, -9.6, 27.37], [-5.66, -10.29, 26.12], [-4.04, -5.95, 36.29], [-6.12, -5.22, 35.05], [-4.04, -5.95, 33.79], [-1.96, -6.68, 32.49], [-4.04, -5.95, 31.21], [-6.13, -5.21, 29.92], [-4.06, -5.95, 28.65], [-6.16, -5.28, 27.34], [-3.97, -5.82, 26.26]], "largest_force_eV_per_A": 0.054}, "run_times": ["structure search with the learned potential PET-MAD and D3 (267 atoms): 577 s on 16 vCPUs (AMD EPYC).", "r²SCAN+rVV10 potentials and edges of a bulk crystal in our DFT code (14 atoms): 5 s on 16 vCPUs (AMD EPYC).", "HSE06 band edges of a bulk crystal in our DFT code (14 atoms): 7 s on 16 vCPUs (AMD EPYC).", "r²SCAN+rVV10 relaxation of a slab in our DFT code, 3 runs (99 to 267 atoms): 114 to 1,403 s each on 16 vCPUs (Intel Xeon).", "r²SCAN+rVV10 single point of a slab in our DFT code, 3 runs (99 to 267 atoms): 164 to 771 s each on 16 vCPUs (Intel Xeon)."]}